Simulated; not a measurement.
{"material": "Pm-3m HoMg(100) on P-4m2 AlGaAs₂(001) [zincblende (100)]", "family": "metals on semiconductors and insulators", "design": {"substrate": "AlGaAs2", "film": "HoMg", "fit": 1}, "method": "One abrupt interface between two stoichiometric slabs in vacuum, at 0 K, with the film strained to the substrate. Indices are on the axes of each space group's standard setting. Each crystal was relaxed beforehand in r²SCAN+rVV10 in VASP. The learned potential PET-MAD ranked its faces and endings, and with D3 chose the arrangement, and but for magnetic metals and some other magnets set the film's thinning and inner displacements and each slab's far face, which DFT holds as they are. r²SCAN+rVV10 in our DFT code (PAW, 480 eV, dipole correction) relaxed up to 6 Å on each side of the interface, and the same atoms of each slab alone, for up to three pairs of endings. The values are those of the pair with the highest work of separation less the cost of its two cuts, which is the potential's less what the bare slabs gain in DFT. Band edges are those of the unstrained bulk crystals in HSE06, plus any spin–orbit shift from r²SCAN in VASP, lined up by the atoms' potentials in each slab's middle, and followed to the interface along any field there.", "check_against_measurements": {"summary": "The barriers were compared with published measurements on 249 pairs, whatever face was measured and with a pair's two barriers related by its measured gap, and were 0.45 eV off for electrons and 0.53 for holes (root mean square), with the largest misses on wide gaps. Their differences between two substrates under one metal beat predicting none, though for electrons only narrowly without the gaps of over 5 eV, but those between two metals on one substrate didn't: they were 0.44 eV off against 0.38, though 70% of those measured at 0.2 eV or more had the right sign. The works were compared with those of 62 pairs, mostly from liquid drops on ceramics or glass and then raised by 28% (the median by which the solid metals' calculated surface energies exceed their liquids' measured surface tensions), and were 0.76 J/m² too high on average, most of all on nitrides, SiC and diamond, and their differences were worse than predicting none (1.04 against 0.54 J/m²). The dipole is unchecked. Where two metals' barriers were calculated to differ by 0.65 eV or more, the measured difference was typically a third of that, so a ranking of metals is the calculation's, and may not hold in real contacts. The 25 electron barriers that were calculated at 0.6 eV or less, with 1.5 eV or more for holes, were 0.5 eV too low on average. About a fifth of the library was added after this comparison: most of its magnets, ordered alloys and semimetals, every crystal of over 24 atoms, and those with Pr, Nd or a noble gas. Eleven electron barriers with those metals, seven of them Cr's, were then 0.77 eV off, or 0.43 without Cr on BN, which was 2.2 eV too low. Three more were stopped unfinished.", "properties": {"electron barrier": {"bar": "missed, with an error in a change of substrate of 0.63 eV, against a bar of 0.40 and 1.31 for predicting no change", "least_change_taken_as_resolved": "0.65 eV"}, "hole barrier": {"bar": "missed, with an error in a change of substrate of 0.80 eV, against a bar of 0.40 and 1.71 for predicting no change", "least_change_taken_as_resolved": "0.8 eV"}}, "failed": {"a barrier's change between two metals on one substrate": "an error of 0.44 eV, against a bar of 0.40 and 0.38 for predicting no change", "work of separation": "an error in a change of 1.04 J/m², against a bar of 0.45 and 0.54 for predicting no change"}}, "warnings": ["Under this face, AlGaAs₂'s ordered cell has planes with unlike shares of Ga and Al, where a random alloy's are alike. So its bare levels and the values belong to this ordering and ending, and needn't be the alloy's.", "The 4f electrons of Ho are held in the core, as for a trivalent atom, by pslibrary's PAW files with an added f projector that was set by agreement with VASP.", "AlGaAs₂ is a small ordered cell, which stands for a crystal whose mixed atoms are usually disordered. Its gap and band edges may differ from a random one's by a few tenths of an eV.", "Nothing tests how far the two crystals would react in time, or whether this interface could be grown. Other faces, endings or oxygen contents can give very different values."], "caution": "Some of these results are doubtful; see the notes after them.", "substrate": {"formula": "AlGaAs2", "space_group": "P-4m2", "lattice_lengths_A": [3.996, 3.996, 5.672], "face": "(001)", "cells_in_the_ending": 2, "outer_planes_before_relaxing": "Ga, As₂ at 1.4 Å, Al₂ at 2.8 Å", "on_the_relaxed_bare_face": "each element's outermost atom lies at a depth of 0.0 Å for Ga, 0.1 Å for As and 1.6 Å for Al", "hse06_gap_eV": 1.75, "r2scan_rvv10_gap_without_spin_orbit_coupling_eV": 1.46, "spin_orbit_coupling_included": true, "bare_ionisation_energy_eV": 5.21, "bare_electron_affinity_eV": 3.46}, "film": {"formula": "HoMg", "space_group": "Pm-3m", "lattice_lengths_A": [3.764, 3.764, 3.764], "face": "(100)", "cells_in_the_ending": 1, "outer_planes_before_relaxing": "Ho, Mg at 1.9 Å", "on_the_relaxed_bare_face": "each element's outermost atom lies at a depth of 0.0 Å for Ho and 1.8 Å for Mg", "note": "The lattice lengths are the unstrained crystal's, and the bare levels the strained film's.", "bare_work_function_eV": 3.04}, "fit": "9 cells of HoMg(100) on 8 of AlGaAs₂(001), with [001] along [110], in 127.7 Å² and 200 atoms; the film is strained by +0.1% and +0.1% in the plane and +0.0% along its normal", "values": {"electron_barrier_eV": 0.76, "hole_barrier_eV": 0.99, "work_of_separation_J_per_m2": 2.43, "shortest_distance_across_A": 2.58, "interface_dipole_eV": -1.17}, "standard_errors": {}, "definitions": {"electron_barrier_eV": "The substrate's conduction edge less the Fermi level.", "hole_barrier_eV": "The Fermi level less the substrate's valence edge.", "work_of_separation_J_per_m2": "The energy to part the interface into two relaxed slabs, with the film still strained.", "shortest_distance_across_A": "The shortest distance between an atom of the substrate and one of the film.", "interface_dipole_eV": "How far joining raises the film's levels against the substrate's, from where a common vacuum level puts them."}, "search": ["the learned potential PET-MAD, with D3's dispersion, relaxed 32 placings of 2 pairs of endings, and has a work of separation of 2.44 J/m² for this one", "AlGaAs₂(001) is made neutral by a partly filled outer plane, and ends, before relaxing and in 2 cells of its face, in Ga, As₂ at 1.4 Å, Al₂ at 2.8 Å", "HoMg ends, before relaxing and in one cell of its face, in Ho, Mg at 1.9 Å", "AlGaAs₂'s indices are on its ordered cell's axes, and its (001) is the (100) face of its parent zincblende", "the potential has no spin, and was given Y in place of Ho"], "other_endings": ["in the same DFT with HoMg ending in Mg, Ho at 1.9 Å, which ranks 0.95 J/m² behind: electron barrier 1.01 eV, hole barrier 0.74 eV, dipole −0.88 eV and work of separation 1.49 J/m², with a bare work function of 3.58 eV for HoMg and Mg–Ga nearest across (its joined cell's furthest atom, of Mg, moved 1.95 Å; less sure, for a rearranged joined cell and a rearranged bare slab)"], "bonding": "shortest distance across 2.58 Å (Mg–Ga, the film's atom first); contacts within 1.17 times their covalent radii and 0.7 Å of both atoms' shortest: Mg–Ga 2.3 per nm² at 2.58–2.77 Å, Ho–Ga 11.0 per nm² at 2.70–3.26 Å, Ho–As 16.4 per nm² at 2.72–3.20 Å, Ho–Al 5.5 per nm² at 3.29–3.63 Å", "structure": {"cell_A": [[7.992, 7.992, 0.0], [-7.992, 7.992, 0.0], [0.0, 0.0, 50.4]], "symbols": "Ga As As Al Al As As Ga Ga As As Al Al As As Ga Ga As As Al Al As As Ga Ga As As Al Al As As Ga Ga As As Al Al As As Ga Ga As As Al Al As As Ga Ga As As Al Al As As Ga Ga As As Al Al As As Ga Ga As As Al Al As As Ga Ga As As Al Al As As Ga Ga As As Al Al As As Ga Ga As As Al Al As As Ga Ga As As Al Al As As Ga Ga As As Al Al As As Ga Ga As As Al Al As As Ga Ga As As Al Al As As Ga Mg Ho Mg Ho Mg Ho Mg Ho Mg Ho Mg Ho Mg Ho Mg Ho Mg Ho Mg Ho Mg Ho Mg Ho Mg Ho Mg Ho Mg Ho Mg Ho Mg Ho Mg Ho Mg Ho Mg Ho Mg Ho Mg Ho Mg Ho Mg Ho Mg Ho Mg Ho Mg Ho Mg Ho Mg Ho Mg Ho Mg Ho Mg Ho Mg Ho Mg Ho Mg Ho Mg Ho", "substrate_atoms": 128, "positions_from_the_learned_potential_A": [[7.99, 7.99, 7.33], [0.0, 5.71, 7.38], [-0.0, 2.28, 7.38], [-2.0, 5.99, 8.87], [5.99, 9.99, 8.87], [2.0, 3.99, 10.31], [-2.0, 3.99, 10.31], [0.0, 0.0, 11.72], [0.0, 4.0, 11.72], [0.0, 5.99, 13.14], [0.0, 2.0, 13.14], [-2.0, 5.99, 14.56], [-2.0, 2.0, 14.56], [2.0, 4.0, 15.97], [-2.0, 4.0, 15.97], [0.0, 0.0, 17.39], [0.0, 4.0, 17.39], [0.0, 5.99, 18.82], [0.0, 2.0, 18.82], [-2.0, 5.99, 20.23], [-2.0, 2.0, 20.23], [2.0, 4.0, 21.64], [-2.0, 4.0, 21.64], [-0.01, 15.96, 23.11], [-0.0, 4.05, 23.01], [-0.05, 5.97, 24.54], [-0.03, 2.1, 24.4], [-2.12, 6.01, 25.91], [-1.97, 2.26, 25.88], [2.16, 4.04, 27.44], [-2.22, 4.16, 27.5], [0.81, 2.78, 29.31], [4.0, 11.99, 7.33], [-4.0, 9.7, 7.38], [-4.0, 6.28, 7.38], [-6.0, 9.99, 8.87], [2.0, 13.98, 8.87], [-1.99, 7.99, 10.31], [-6.0, 7.99, 10.31], [-4.0, 4.0, 11.72], [-4.0, 7.99, 11.72], [-4.0, 9.99, 13.14], [-4.0, 5.99, 13.14], [2.0, 2.0, 14.56], [-5.99, 5.99, 14.56], [-2.0, 7.99, 15.97], [-5.99, 7.99, 15.97], [-4.0, 4.0, 17.39], [-4.0, 7.99, 17.39], [-4.0, 9.99, 18.82], [-4.0, 5.99, 18.82], [2.0, 2.0, 20.23], [-5.99, 5.99, 20.23], [-2.0, 7.99, 21.64], [-5.99, 7.99, 21.64], [3.99, 11.97, 23.06], [-4.01, 7.99, 23.05], [-3.96, 10.01, 24.45], [-4.06, 5.99, 24.47], [1.97, 2.24, 25.72], [1.99, 13.95, 26.0], [-1.91, 8.01, 27.42], [-6.15, 8.22, 27.06], [-4.44, 7.1, 28.29], [4.0, 4.0, 7.33], [4.0, 9.7, 7.38], [3.99, 6.28, 7.38], [2.0, 9.99, 8.87], [2.0, 5.99, 8.87], [6.0, 7.99, 10.31], [1.99, 7.99, 10.31], [4.0, 4.0, 11.72], [4.0, 7.99, 11.72], [4.0, 9.99, 13.14], [4.0, 5.99, 13.14], [2.0, 9.99, 14.56], [2.0, 5.99, 14.56], [5.99, 7.99, 15.97], [2.0, 7.99, 15.97], [4.0, 4.0, 17.39], [4.0, 7.99, 17.39], [4.0, 9.99, 18.82], [4.0, 5.99, 18.82], [2.0, 9.99, 20.23], [2.0, 5.99, 20.23], [5.99, 7.99, 21.64], [2.0, 7.99, 21.64], [4.02, 4.03, 23.05], [4.02, 7.98, 23.07], [4.01, 9.98, 24.5], [4.07, 5.98, 24.54], [1.96, 9.83, 25.8], [2.03, 5.99, 25.85], [6.61, 8.27, 27.15], [1.97, 7.92, 27.4], [4.58, 7.37, 28.07], [-0.0, 7.99, 7.33], [0.0, 13.7, 7.38], [-0.0, 10.27, 7.38], [-2.0, 13.98, 8.87], [-2.0, 9.99, 8.87], [2.0, 11.98, 10.31], [-2.0, 11.99, 10.31], [0.0, 7.99, 11.72], [0.0, 11.99, 11.72], [0.0, 13.99, 13.14], [0.0, 9.99, 13.14], [-2.0, 13.99, 14.56], [-2.0, 9.99, 14.56], [2.0, 11.99, 15.97], [-2.0, 11.99, 15.97], [0.0, 7.99, 17.39], [0.0, 11.99, 17.39], [0.0, 13.99, 18.82], [0.0, 9.99, 18.82], [-2.0, 13.99, 20.23], [-2.0, 9.99, 20.23], [2.0, 11.99, 21.64], [-2.0, 11.99, 21.64], [-0.0, 7.93, 23.03], [-0.0, 12.04, 23.07], [-0.04, 13.96, 24.58], [0.02, 9.94, 24.37], [-2.0, 13.95, 26.15], [-1.92, 9.87, 25.78], [1.98, 11.76, 27.25], [-1.91, 11.67, 27.39], [0.18, 12.87, 28.54], [-2.37, 4.79, 43.07], [2.96, 12.78, 41.1], [-2.37, 4.79, 39.18], [2.96, 12.79, 37.29], [-2.37, 4.79, 35.41], [3.01, 12.86, 33.4], [-2.06, 4.63, 31.56], [3.32, 12.57, 29.5], [0.3, 7.46, 43.07], [-2.37, 7.46, 41.1], [0.3, 7.46, 39.18], [-2.37, 7.46, 37.29], [0.29, 7.46, 35.41], [-2.41, 7.46, 33.57], [0.22, 7.45, 31.65], [-2.39, 7.43, 30.15], [2.96, 10.12, 43.07], [0.29, 10.12, 41.1], [2.96, 10.12, 39.18], [0.29, 10.12, 37.29], [2.96, 10.12, 35.41], [0.28, 10.13, 33.43], [2.94, 10.19, 31.58], [0.1, 9.83, 28.88], [0.3, 2.13, 43.07], [5.62, 10.12, 41.1], [0.3, 2.13, 39.18], [5.62, 10.12, 37.29], [0.29, 2.13, 35.41], [5.57, 10.13, 33.54], [0.23, 2.08, 31.75], [5.8, 10.02, 29.32], [2.96, 4.79, 43.07], [0.29, 4.79, 41.1], [2.96, 4.79, 39.18], [0.29, 4.79, 37.29], [2.96, 4.79, 35.41], [0.35, 4.81, 33.54], [2.6, 4.43, 31.22], [0.04, 5.69, 28.55], [5.62, 7.46, 43.07], [2.96, 7.46, 41.1], [5.62, 7.46, 39.18], [2.96, 7.46, 37.29], [5.62, 7.46, 35.41], [2.97, 7.42, 33.53], [5.71, 7.65, 31.59], [2.78, 7.52, 30.1], [-5.03, 7.46, 43.07], [0.29, 15.45, 41.1], [-5.03, 7.46, 39.18], [0.29, 15.45, 37.29], [-5.03, 7.46, 35.41], [0.3, 15.38, 33.49], [-5.15, 7.59, 31.44], [-7.61, 7.69, 29.4], [-2.37, 10.12, 43.07], [-5.03, 10.12, 41.1], [-2.37, 10.12, 39.18], [-5.03, 10.12, 37.29], [-2.37, 10.12, 35.41], [-4.99, 10.1, 33.47], [-2.33, 10.24, 31.45], [-4.17, 10.02, 28.6], [0.3, 12.78, 43.07], [-2.37, 12.78, 41.1], [0.3, 12.79, 39.18], [-2.37, 12.79, 37.29], [0.29, 12.79, 35.41], [-2.45, 12.83, 33.39], [0.34, 12.7, 31.34], [-2.52, 13.11, 29.65]], "relaxed_positions_A": [[7.99, 7.99, 7.33], [0.0, 5.71, 7.38], [-0.0, 2.28, 7.38], [-2.0, 5.99, 8.87], [5.99, 9.99, 8.87], [2.0, 3.99, 10.31], [-2.0, 3.99, 10.31], [0.0, 0.0, 11.72], [0.0, 4.0, 11.72], [0.0, 5.99, 13.14], [0.0, 2.0, 13.14], [-2.0, 5.99, 14.56], [-2.0, 2.0, 14.56], [2.0, 4.0, 15.97], [-2.0, 4.0, 15.97], [0.0, 0.0, 17.39], [0.0, 4.0, 17.39], [0.0, 5.99, 18.82], [0.0, 2.0, 18.82], [-2.0, 5.99, 20.23], [-2.0, 2.0, 20.23], [2.0, 4.0, 21.64], [-2.0, 4.0, 21.64], [-0.02, 15.96, 23.1], [-0.0, 4.05, 23.03], [-0.06, 5.97, 24.56], [-0.02, 2.08, 24.42], [-2.13, 6.05, 25.96], [-1.95, 2.28, 25.92], [2.18, 4.02, 27.46], [-2.26, 4.18, 27.55], [0.86, 2.84, 29.33], [4.0, 11.99, 7.33], [-4.0, 9.7, 7.38], [-4.0, 6.28, 7.38], [-6.0, 9.99, 8.87], [2.0, 13.98, 8.87], [-1.99, 7.99, 10.31], [-6.0, 7.99, 10.31], [-4.0, 4.0, 11.72], [-4.0, 7.99, 11.72], [-4.0, 9.99, 13.14], [-4.0, 5.99, 13.14], [2.0, 2.0, 14.56], [-5.99, 5.99, 14.56], [-2.0, 7.99, 15.97], [-5.99, 7.99, 15.97], [-4.0, 4.0, 17.39], [-4.0, 7.99, 17.39], [-4.0, 9.99, 18.82], [-4.0, 5.99, 18.82], [2.0, 2.0, 20.23], [-5.99, 5.99, 20.23], [-2.0, 7.99, 21.64], [-5.99, 7.99, 21.64], [4.0, 11.98, 23.07], [-4.0, 8.0, 23.06], [-3.95, 10.01, 24.47], [-4.05, 6.01, 24.47], [1.97, 2.18, 25.78], [1.92, 13.97, 25.87], [-1.82, 8.05, 27.42], [-6.08, 8.12, 27.07], [-4.71, 7.12, 28.78], [4.0, 4.0, 7.33], [4.0, 9.7, 7.38], [3.99, 6.28, 7.38], [2.0, 9.99, 8.87], [2.0, 5.99, 8.87], [6.0, 7.99, 10.31], [1.99, 7.99, 10.31], [4.0, 4.0, 11.72], [4.0, 7.99, 11.72], [4.0, 9.99, 13.14], [4.0, 5.99, 13.14], [2.0, 9.99, 14.56], [2.0, 5.99, 14.56], [5.99, 7.99, 15.97], [2.0, 7.99, 15.97], [4.0, 4.0, 17.39], [4.0, 7.99, 17.39], [4.0, 9.99, 18.82], [4.0, 5.99, 18.82], [2.0, 9.99, 20.23], [2.0, 5.99, 20.23], [5.99, 7.99, 21.64], [2.0, 7.99, 21.64], [4.02, 4.02, 23.06], [4.02, 7.98, 23.09], [4.04, 9.99, 24.51], [4.06, 5.98, 24.55], [1.99, 9.85, 25.81], [2.03, 5.98, 25.88], [6.62, 8.27, 27.18], [2.01, 7.93, 27.38], [4.55, 7.43, 28.13], [-0.0, 7.99, 7.33], [0.0, 13.7, 7.38], [-0.0, 10.27, 7.38], [-2.0, 13.98, 8.87], [-2.0, 9.99, 8.87], [2.0, 11.98, 10.31], [-2.0, 11.99, 10.31], [0.0, 7.99, 11.72], [0.0, 11.99, 11.72], [0.0, 13.99, 13.14], [0.0, 9.99, 13.14], [-2.0, 13.99, 14.56], [-2.0, 9.99, 14.56], [2.0, 11.99, 15.97], [-2.0, 11.99, 15.97], [0.0, 7.99, 17.39], [0.0, 11.99, 17.39], [0.0, 13.99, 18.82], [0.0, 9.99, 18.82], [-2.0, 13.99, 20.23], [-2.0, 9.99, 20.23], [2.0, 11.99, 21.64], [-2.0, 11.99, 21.64], [-0.0, 7.92, 23.04], [-0.0, 12.03, 23.06], [-0.12, 13.97, 24.54], [0.06, 9.94, 24.35], [-2.03, 13.98, 26.2], [-1.87, 9.87, 25.77], [1.95, 11.85, 27.16], [-1.88, 11.69, 27.35], [0.21, 12.9, 28.57], [-2.38, 4.77, 42.91], [2.94, 12.76, 40.94], [-2.38, 4.77, 39.01], [2.94, 12.77, 37.12], [-2.38, 4.77, 35.24], [2.99, 12.82, 33.4], [-2.22, 4.67, 31.58], [3.31, 12.45, 29.44], [0.28, 7.44, 42.91], [-2.38, 7.44, 40.94], [0.28, 7.44, 39.01], [-2.38, 7.44, 37.12], [0.28, 7.44, 35.24], [-2.44, 7.43, 33.49], [0.22, 7.37, 31.6], [-2.34, 7.51, 30.13], [2.95, 10.1, 42.91], [0.28, 10.1, 40.94], [2.94, 10.1, 39.01], [0.28, 10.1, 37.12], [2.94, 10.1, 35.24], [0.31, 10.1, 33.28], [3.03, 10.17, 31.58], [0.11, 9.82, 28.82], [0.28, 2.11, 42.91], [5.61, 10.1, 40.94], [0.28, 2.11, 39.01], [5.61, 10.1, 37.12], [0.28, 2.11, 35.24], [5.57, 10.1, 33.48], [0.21, 2.09, 31.72], [5.85, 10.02, 29.31], [2.95, 4.77, 42.91], [0.28, 4.77, 40.94], [2.94, 4.77, 39.01], [0.28, 4.77, 37.12], [2.94, 4.77, 35.24], [0.31, 4.8, 33.45], [2.68, 4.51, 31.28], [0.04, 5.72, 28.49], [5.61, 7.44, 42.91], [2.94, 7.44, 40.94], [5.61, 7.44, 39.01], [2.94, 7.44, 37.12], [5.61, 7.44, 35.24], [2.99, 7.4, 33.46], [5.64, 7.63, 31.52], [2.74, 7.55, 30.12], [-5.05, 7.44, 42.91], [0.28, 15.43, 40.94], [-5.05, 7.44, 39.01], [0.28, 15.43, 37.12], [-5.05, 7.44, 35.24], [0.24, 15.38, 33.41], [-5.14, 7.43, 31.47], [-7.61, 7.72, 29.42], [-2.38, 10.1, 42.91], [-5.05, 10.1, 40.94], [-2.38, 10.1, 39.01], [-5.05, 10.1, 37.12], [-2.38, 10.1, 35.24], [-4.99, 10.05, 33.35], [-2.36, 10.29, 31.38], [-4.09, 9.95, 28.44], [0.28, 12.76, 42.91], [-2.38, 12.76, 40.94], [0.28, 12.77, 39.01], [-2.38, 12.77, 37.12], [0.28, 12.77, 35.24], [-2.46, 12.84, 33.3], [0.35, 12.73, 31.33], [-2.51, 13.11, 29.58]], "largest_force_eV_per_A": 0.039}, "notes_on_the_results": {"known_limit": "Against measurements of liquid metals on crystals with a gap, this method's works of separation did worse than predicting no change. They are those of ideal, clean faces, and can be many times the measured ones, above all on diamond, SiC and nitrides. Where our DFT code holds a lanthanide's 4f shell in the core, it uses pslibrary's PAW files with an added f projector. That projector was set by agreement with VASP, so a repeat in VASP isn't wholly independent. ", "warnings": ["AlGaAs₂'s bare levels, and so the dipole, are those of its partly filled plane, and may be far from a real surface's. So may the line-up, where the crystals hardly bond.", "The joined cell has rearranged, moving an atom of Ga in AlGaAs₂ by 1.6 Å and an atom of Ho in HoMg by 1.5 Å, and another search could end elsewhere.", "The crystals have begun to react or mix, and the values include that. These atoms have lost at least half of their shortest bonds to their own crystal, and are bonded to the other: 1 Ga of AlGaAs₂ (from As to Mg) and 1 Ga of AlGaAs₂ (from As to Ho).", "Alone, the slab of AlGaAs₂ has rearranged, moving an atom of Ga by 1.2 Å. Its bare levels are that slab's, and the work is measured against it."]}, "run_times": ["structure search with the learned potential PET-MAD and D3 (200 atoms): 500 s on 16 vCPUs (AMD EPYC).", "r²SCAN+rVV10 potentials and edges of a bulk crystal in our DFT code (4 atoms): 7 s on 16 vCPUs (Intel Xeon).", "HSE06 band edges of a bulk crystal in our DFT code (4 atoms): 9 s on 16 vCPUs (AMD EPYC).", "r²SCAN+rVV10 relaxation of a slab in our DFT code, 5 runs (72 to 200 atoms): 139 to 1,430 s each on 16 vCPUs (AMD EPYC, Intel Xeon).", "r²SCAN+rVV10 single point of a slab in our DFT code, 2 runs (200 atoms): 500 to 539 s each on 60 vCPUs (AMD EPYC, Intel Xeon).", "r²SCAN+rVV10 single point of a slab in our DFT code, 3 runs (72 to 128 atoms): 230 to 294 s each on 16 vCPUs (AMD EPYC, Intel Xeon)."]}